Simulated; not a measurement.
{"material": "Pn-3m SiC₂N₄(100) on P-31m CdAs₂O₆(10-12)", "family": "junctions of semiconductors and insulators", "design": {"substrate": "CdAs2O6", "film": "SiC2N4", "fit": 1}, "method": "One abrupt interface between two stoichiometric slabs in vacuum, at 0 K, with the film strained to the substrate. Indices are on the axes of each space group's standard setting. Each crystal was relaxed beforehand in r²SCAN+rVV10 in VASP. The learned potential PET-MAD ranked its faces and endings, and with D3 chose the arrangement, and but for magnetic metals and some other magnets set the film's thinning and inner displacements and each slab's far face, which DFT holds as they are. r²SCAN+rVV10 in our DFT code (PAW, 480 eV, dipole correction) relaxed up to 6 Å on each side of the interface, and the same atoms of each slab alone, for up to three pairs of endings. The values are those of the pair with the highest work of separation less the cost of its two cuts, which is the potential's less what the bare slabs gain in DFT. That pair's bare film is then compared, by its shape, with a table, made once beforehand, of the substrates that this library's calculations relaxed for the same cut of its face. Here the most like of them lies clearly above the lowest in a cell that tiles this one, of those with no more paired anions. So the film is also started from that lowest slab, strained to fit, and relaxed and run in the same way as the search's. It ends 0.34 J/m² lower, so the work of separation, the film's bare levels and the dipole are that film's. The field that carries the film's band edges to the interface in the joined cell is still fitted with the search's own film. Band edges are those of the unstrained bulk crystals in HSE06, plus any spin–orbit shift, lined up by the atoms' potentials in each slab's middle, and followed to the interface along any field there. The spin–orbit shifts of CdAs₂O₆ are from r²SCAN in VASP.", "check_against_measurements": {"summary": "The valence offsets were compared with published measurements on 103 pairs, whatever face was measured, and the conduction offsets on 40, many of them derived from measured gaps. They were 0.91 and 0.93 eV off (root mean square). Half of the valence offsets were within 0.38 eV, but 19 missed by over 1 eV, and the worst by 3.9 eV. Sorted afterwards, those with a face that is said to be made neutral by a partly filled plane, or with a warning of a field, did no better than predicting no change, and those with a gap of over 6 eV were about 1.2 eV off. The work and the dipole are unchecked. About a fifth of the library was added after this comparison: most of its magnets, ordered alloys and semimetals, every crystal of over 24 atoms, and those with Pr, Nd or a noble gas.", "properties": {"valence offset": {"bar": "missed, with a mean error in a change of 0.92 eV, against a bar of 0.35 and 1.76 for predicting no change", "least_change_taken_as_resolved": "0.95 eV"}, "conduction offset": {"bar": "missed, with a mean error in a change of 0.70 eV, against a bar of 0.35 and 1.42 for predicting no change", "least_change_taken_as_resolved": "0.95 eV"}}}, "warnings": ["Nothing tests how far the two crystals would react in time, or whether this interface could be grown. Other faces, endings or oxygen contents can give very different values."], "caution": "Some of these results are doubtful; see the notes after them.", "substrate": {"formula": "CdAs2O6", "space_group": "P-31m", "lattice_lengths_A": [4.844, 4.844, 4.877], "face": "(10-12)", "cells_in_the_ending": 1, "outer_planes_before_relaxing": "AsO, O at 0.5 Å, CdO₂ at 0.9 Å, AsO at 1.5 Å", "on_the_relaxed_bare_face": "each element's outermost atom lies at a depth of 0.0 Å for O, 0.7 Å for As and 1.0 Å for Cd", "hse06_gap_eV": 4.2, "r2scan_rvv10_gap_without_spin_orbit_coupling_eV": 3.05, "spin_orbit_coupling_included": true, "bare_ionisation_energy_eV": 9.16, "bare_electron_affinity_eV": 4.96}, "film": {"formula": "SiC2N4", "space_group": "Pn-3m", "lattice_lengths_A": [6.639, 6.639, 6.639], "face": "(100)", "cells_in_the_ending": 1, "outer_planes_before_relaxing": "N, C at 0.7 Å, N at 1.4 Å, Si at 2.4 Å (the cut goes through a plane of N₂, and leaves it partly filled, with N)", "on_the_relaxed_bare_face": "each element's outermost atom lies at a depth of 0.0 Å for N, 0.0 Å for C and 0.8 Å for Si", "note": "The lattice lengths are the unstrained crystal's, and the bare levels the strained film's.", "hse06_gap_eV": 5.56, "r2scan_rvv10_gap_without_spin_orbit_coupling_eV": 4.79, "spin_orbit_coupling_included": false, "bare_ionisation_energy_eV": 7.44, "bare_electron_affinity_eV": 1.88}, "fit": "2 cells of SiC₂N₄(100) on 2 of CdAs₂O₆(10-12), with [01-1] along [1-210], in 94.0 Å² and 246 atoms; the film is strained by +3.4% and +3.2% in the plane and −5.9% along its normal", "values": {"valence_offset_eV": null, "conduction_offset_eV": null, "work_of_separation_J_per_m2": 0.67, "shortest_distance_across_A": 1.59, "interface_dipole_eV": null, "alignment": null}, "standard_errors": {"valence_offset_eV": null, "conduction_offset_eV": null, "interface_dipole_eV": null}, "definitions": {"valence_offset_eV": "The film's valence edge less the substrate's.", "conduction_offset_eV": "The film's conduction edge less the substrate's.", "work_of_separation_J_per_m2": "The energy to part the interface into two relaxed slabs, with the film still strained.", "shortest_distance_across_A": "The shortest distance between an atom of the substrate and one of the film.", "interface_dipole_eV": "How far joining raises the film's levels against the substrate's, from where a common vacuum level puts them.", "standard_errors": "Rough allowances for tied endings, a field in a slab, charge in r²SCAN's bands or a semimetal's gap on the k-mesh. They aren't statistical, and leave out the method's own error."}, "search": ["the learned potential PET-MAD, with D3's dispersion, relaxed 32 placings, and has a work of separation of 1.14 J/m² for this one, against its own bare slabs", "CdAs₂O₆ ends, before relaxing and in one cell of its face, in AsO, O at 0.5 Å, CdO₂ at 0.9 Å, AsO at 1.5 Å", "SiC₂N₄ ends, before relaxing and in one cell of its face, in N, C at 0.7 Å, N at 1.4 Å, Si at 2.4 Å (the cut goes through a plane of N₂, and leaves it partly filled, with N)"], "other_endings": [], "bonding": "shortest distance across 1.59 Å (Si–O, the film's atom first); contacts within 1.17 times their covalent radii and 0.7 Å of both atoms' shortest: Si–O 2.1 per nm² at 1.59–1.65 Å, N–As 1.1 per nm² at 1.75 Å, N–Cd 1.1 per nm² at 2.09 Å", "structure": {"cell_A": [[9.688, 0.0, 0.0], [0.0, 9.705, 0.0], [0.0, 0.0, 50.4]], "symbols": "O As O O Cd O O As O O As O O Cd O O As O O As O O Cd O O As O O As O O Cd O O As O O As O O Cd O O As O O As O O Cd O O As O O As O O Cd O O As O O As O O Cd O O As O O As O O Cd O O As O O As O O Cd O O As O O As O O Cd O O As O O As O O Cd O O As O O As O O Cd O O As O O As O O Cd O O As O O As O O Cd O O As O O As O O Cd O O As O O As O O Cd O O As O O As O O Cd O O As O N C N Si N N C C N N Si N N C C N N Si N N C C N N Si N N C C N N Si N N C C N N Si N C N N C N Si N N C C N N Si N N C C N N Si N N C C N N Si N N C C N N Si N N C C N N Si N C N", "substrate_atoms": 162, "positions_from_the_learned_potential_A": [[0.5, 5.21, 6.65], [0.31, 3.6, 7.34], [4.35, 2.3, 6.66], [3.32, 6.84, 7.37], [4.79, 0.38, 7.69], [1.75, 3.0, 7.89], [0.88, 7.8, 7.85], [4.8, 6.2, 8.16], [4.26, 4.43, 8.63], [2.99, 9.19, 8.69], [2.41, 7.42, 8.82], [1.48, 5.88, 9.14], [0.92, 0.79, 9.61], [2.41, 3.83, 9.77], [3.92, 6.79, 9.68], [3.36, 1.66, 10.11], [2.44, 0.09, 10.36], [1.81, 8.1, 10.45], [0.62, 3.01, 10.94], [0.01, 1.29, 11.11], [3.95, 9.41, 11.33], [3.34, 4.39, 11.71], [4.85, 7.33, 11.73], [1.53, 0.62, 11.88], [0.91, 5.28, 12.23], [4.84, 3.71, 12.5], [4.24, 1.99, 12.68], [3.02, 6.64, 13.02], [2.42, 4.92, 13.2], [1.51, 3.35, 13.48], [0.91, 8.0, 13.81], [2.42, 1.28, 13.91], [3.93, 4.25, 14.0], [3.33, 8.91, 14.34], [2.42, 7.34, 14.61], [1.82, 5.61, 14.79], [0.6, 0.56, 15.13], [0.0, 8.55, 15.31], [3.93, 6.98, 15.58], [3.33, 1.93, 15.92], [4.84, 4.9, 16.02], [1.51, 7.88, 16.11], [0.91, 2.83, 16.45], [4.84, 1.26, 16.72], [4.24, 9.24, 16.9], [3.02, 4.19, 17.24], [2.42, 2.47, 17.42], [1.51, 0.9, 17.69], [0.91, 5.55, 18.03], [2.42, 8.53, 18.12], [3.93, 1.8, 18.22], [3.33, 6.46, 18.56], [2.42, 4.89, 18.83], [1.82, 3.16, 19.01], [0.6, 7.82, 19.35], [0.0, 6.09, 19.53], [3.93, 4.52, 19.8], [3.33, 9.16, 20.14], [4.84, 2.45, 20.2], [1.52, 5.45, 20.33], [0.89, 0.36, 20.67], [4.86, 8.51, 20.93], [4.26, 6.79, 21.13], [3.03, 1.72, 21.45], [2.41, 0.01, 21.62], [1.51, 8.14, 21.9], [0.93, 3.08, 22.06], [2.47, 6.12, 22.36], [3.93, 9.06, 22.42], [3.32, 3.99, 22.77], [2.43, 2.41, 23.03], [1.79, 0.7, 23.2], [0.51, 5.31, 23.54], [0.03, 3.54, 23.49], [3.88, 2.04, 24.03], [3.45, 7.01, 24.34], [9.66, 9.67, 24.45], [1.44, 3.02, 24.43], [0.71, 7.64, 25.04], [4.55, 5.95, 24.94], [4.1, 4.32, 25.31], [5.34, 5.21, 6.65], [5.16, 3.6, 7.34], [9.19, 2.3, 6.66], [8.17, 6.84, 7.37], [9.64, 0.38, 7.69], [6.6, 3.0, 7.89], [5.73, 7.8, 7.85], [9.65, 6.2, 8.16], [9.11, 4.43, 8.63], [7.84, 9.19, 8.69], [7.26, 7.42, 8.82], [6.33, 5.88, 9.14], [5.77, 0.79, 9.61], [7.26, 3.83, 9.77], [8.77, 6.79, 9.68], [8.21, 1.66, 10.11], [7.28, 0.09, 10.36], [6.66, 8.1, 10.45], [5.46, 3.01, 10.94], [4.86, 1.29, 11.11], [8.79, 9.41, 11.33], [8.18, 4.39, 11.71], [0.0, 7.33, 11.73], [6.38, 0.62, 11.88], [5.75, 5.28, 12.23], [9.69, 3.71, 12.5], [9.09, 1.99, 12.68], [7.87, 6.64, 13.02], [7.27, 4.92, 13.2], [6.36, 3.35, 13.48], [5.75, 8.0, 13.81], [7.27, 1.28, 13.91], [8.78, 4.25, 14.0], [8.18, 8.91, 14.34], [7.27, 7.34, 14.61], [6.66, 5.61, 14.79], [5.45, 0.56, 15.13], [4.84, 8.55, 15.31], [8.78, 6.98, 15.58], [8.18, 1.93, 15.92], [9.69, 4.9, 16.02], [6.36, 7.88, 16.11], [5.75, 2.83, 16.45], [9.69, 1.26, 16.72], [9.09, 9.24, 16.9], [7.87, 4.19, 17.24], [7.27, 2.47, 17.42], [6.36, 0.9, 17.69], [5.75, 5.55, 18.03], [7.27, 8.53, 18.12], [8.78, 1.8, 18.22], [8.18, 6.46, 18.56], [7.27, 4.89, 18.83], [6.66, 3.16, 19.01], [5.45, 7.82, 19.35], [4.84, 6.09, 19.53], [8.78, 4.52, 19.8], [8.16, 9.17, 20.17], [9.64, 2.41, 20.14], [6.35, 5.43, 20.32], [5.76, 0.38, 20.69], [9.68, 8.5, 20.93], [9.08, 6.78, 21.13], [7.87, 1.73, 21.52], [7.26, 0.01, 21.68], [6.34, 8.14, 21.94], [5.72, 3.06, 22.25], [7.23, 6.07, 22.28], [8.78, 9.04, 22.46], [8.14, 4.01, 22.79], [7.19, 2.41, 23.11], [6.66, 0.66, 23.3], [5.46, 5.33, 23.57], [4.82, 3.56, 23.77], [8.75, 2.13, 24.06], [7.87, 6.67, 24.33], [4.69, 9.57, 24.39], [6.31, 2.96, 24.57], [5.11, 9.67, 26.37], [9.44, 6.35, 24.74], [9.5, 5.13, 25.98], [5.12, 8.98, 43.75], [5.93, 9.59, 43.15], [6.79, 0.62, 42.51], [8.03, 0.02, 41.67], [9.13, 0.99, 40.89], [8.37, 8.12, 41.51], [9.17, 2.2, 40.68], [8.83, 7.12, 40.99], [9.3, 3.35, 40.43], [9.27, 6.12, 40.52], [9.27, 4.78, 39.51], [5.84, 9.65, 38.62], [3.02, 9.65, 38.62], [6.86, 9.65, 37.97], [2.01, 9.65, 37.97], [7.87, 9.65, 37.31], [1.0, 9.65, 37.31], [9.28, 9.65, 36.4], [9.28, 1.36, 35.49], [9.28, 8.24, 35.49], [9.28, 2.38, 34.84], [9.28, 7.23, 34.84], [9.28, 3.39, 34.19], [9.28, 6.21, 34.19], [9.28, 4.8, 33.28], [5.84, 9.65, 32.37], [3.02, 9.65, 32.37], [6.86, 9.65, 31.72], [2.01, 9.65, 31.72], [7.87, 9.65, 31.06], [1.0, 9.65, 31.06], [9.28, 0.13, 30.17], [9.27, 1.65, 29.48], [9.28, 8.61, 28.99], [9.19, 2.62, 28.8], [9.51, 7.47, 28.72], [9.15, 3.63, 28.14], [0.06, 6.32, 28.42], [8.94, 5.14, 27.51], [2.59, 0.69, 27.2], [1.44, 0.67, 26.78], [0.29, 0.66, 26.44], [0.27, 4.13, 43.75], [1.08, 4.73, 43.15], [1.95, 5.47, 42.51], [3.19, 4.87, 41.67], [4.29, 5.84, 40.89], [3.53, 3.27, 41.51], [4.32, 7.06, 40.68], [3.99, 2.27, 40.99], [4.46, 8.21, 40.43], [4.43, 1.27, 40.52], [4.43, 9.63, 39.51], [1.0, 4.8, 38.62], [7.87, 4.8, 38.62], [2.01, 4.8, 37.97], [6.86, 4.8, 37.97], [3.02, 4.8, 37.31], [5.84, 4.8, 37.31], [4.43, 4.8, 36.4], [4.43, 6.21, 35.49], [4.43, 3.39, 35.49], [4.43, 7.23, 34.84], [4.43, 2.38, 34.84], [4.43, 8.24, 34.19], [4.43, 1.36, 34.19], [4.43, 9.65, 33.28], [1.0, 4.8, 32.37], [7.87, 4.8, 32.37], [2.01, 4.8, 31.72], [6.86, 4.8, 31.72], [3.02, 4.8, 31.06], [5.84, 4.8, 31.06], [4.43, 5.17, 30.18], [4.45, 6.8, 29.82], [4.44, 4.24, 28.76], [4.34, 7.88, 29.29], [4.6, 3.06, 28.52], [4.27, 9.0, 28.87], [4.78, 1.91, 28.25], [4.2, 0.43, 27.57], [7.28, 5.56, 27.41], [6.38, 6.05, 26.82], [5.42, 6.66, 26.31]], "relaxed_positions_A": [[0.5, 5.21, 6.65], [0.31, 3.6, 7.34], [4.35, 2.3, 6.66], [3.32, 6.84, 7.37], [4.79, 0.38, 7.69], [1.75, 3.0, 7.89], [0.88, 7.8, 7.85], [4.8, 6.2, 8.16], [4.26, 4.43, 8.63], [2.99, 9.19, 8.69], [2.41, 7.42, 8.82], [1.48, 5.88, 9.14], [0.92, 0.79, 9.61], [2.41, 3.83, 9.77], [3.92, 6.79, 9.68], [3.36, 1.66, 10.11], [2.44, 0.09, 10.36], [1.81, 8.1, 10.45], [0.62, 3.01, 10.94], [0.01, 1.29, 11.11], [3.95, 9.41, 11.33], [3.34, 4.39, 11.71], [4.85, 7.33, 11.73], [1.53, 0.62, 11.88], [0.91, 5.28, 12.23], [4.84, 3.71, 12.5], [4.24, 1.99, 12.68], [3.02, 6.64, 13.02], [2.42, 4.92, 13.2], [1.51, 3.35, 13.48], [0.91, 8.0, 13.81], [2.42, 1.28, 13.91], [3.93, 4.25, 14.0], [3.33, 8.91, 14.34], [2.42, 7.34, 14.61], [1.82, 5.61, 14.79], [0.6, 0.56, 15.13], [0.0, 8.55, 15.31], [3.93, 6.98, 15.58], [3.33, 1.93, 15.92], [4.84, 4.9, 16.02], [1.51, 7.88, 16.11], [0.91, 2.83, 16.45], [4.84, 1.26, 16.72], [4.24, 9.24, 16.9], [3.02, 4.19, 17.24], [2.42, 2.47, 17.42], [1.51, 0.9, 17.69], [0.91, 5.55, 18.03], [2.42, 8.53, 18.12], [3.93, 1.8, 18.22], [3.33, 6.46, 18.56], [2.42, 4.89, 18.83], [1.82, 3.16, 19.01], [0.6, 7.82, 19.35], [0.0, 6.09, 19.53], [3.93, 4.52, 19.8], [3.33, 9.17, 20.14], [4.85, 2.45, 20.23], [1.52, 5.44, 20.33], [0.91, 0.36, 20.65], [4.86, 8.52, 20.93], [4.25, 6.79, 21.12], [3.04, 1.73, 21.43], [2.41, 0.02, 21.62], [1.52, 8.15, 21.9], [0.92, 3.07, 22.07], [2.46, 6.12, 22.39], [3.93, 9.06, 22.42], [3.33, 4.0, 22.73], [2.43, 2.42, 23.02], [1.81, 0.71, 23.19], [0.49, 5.3, 23.53], [0.02, 3.53, 23.5], [3.89, 2.04, 24.01], [3.44, 7.01, 24.32], [9.7, 9.66, 24.5], [1.44, 3.01, 24.42], [0.75, 7.57, 25.04], [4.54, 5.96, 24.94], [4.09, 4.33, 25.3], [5.34, 5.21, 6.65], [5.16, 3.6, 7.34], [9.19, 2.3, 6.66], [8.17, 6.84, 7.37], [9.64, 0.38, 7.69], [6.6, 3.0, 7.89], [5.73, 7.8, 7.85], [9.65, 6.2, 8.16], [9.11, 4.43, 8.63], [7.84, 9.19, 8.69], [7.26, 7.42, 8.82], [6.33, 5.88, 9.14], [5.77, 0.79, 9.61], [7.26, 3.83, 9.77], [8.77, 6.79, 9.68], [8.21, 1.66, 10.11], [7.28, 0.09, 10.36], [6.66, 8.1, 10.45], [5.46, 3.01, 10.94], [4.86, 1.29, 11.11], [8.79, 9.41, 11.33], [8.18, 4.39, 11.71], [0.0, 7.33, 11.73], [6.38, 0.62, 11.88], [5.75, 5.28, 12.23], [9.69, 3.71, 12.5], [9.09, 1.99, 12.68], [7.87, 6.64, 13.02], [7.27, 4.92, 13.2], [6.36, 3.35, 13.48], [5.75, 8.0, 13.81], [7.27, 1.28, 13.91], [8.78, 4.25, 14.0], [8.18, 8.91, 14.34], [7.27, 7.34, 14.61], [6.66, 5.61, 14.79], [5.45, 0.56, 15.13], [4.84, 8.55, 15.31], [8.78, 6.98, 15.58], [8.18, 1.93, 15.92], [9.69, 4.9, 16.02], [6.36, 7.88, 16.11], [5.75, 2.83, 16.45], [9.69, 1.26, 16.72], [9.09, 9.24, 16.9], [7.87, 4.19, 17.24], [7.27, 2.47, 17.42], [6.36, 0.9, 17.69], [5.75, 5.55, 18.03], [7.27, 8.53, 18.12], [8.78, 1.8, 18.22], [8.18, 6.46, 18.56], [7.27, 4.89, 18.83], [6.66, 3.16, 19.01], [5.45, 7.82, 19.35], [4.84, 6.09, 19.53], [8.78, 4.52, 19.8], [8.17, 9.18, 20.17], [9.64, 2.4, 20.16], [6.35, 5.42, 20.32], [5.77, 0.38, 20.68], [9.69, 8.51, 20.94], [9.09, 6.79, 21.12], [7.86, 1.74, 21.51], [7.27, 0.02, 21.68], [6.34, 8.16, 21.93], [5.72, 3.08, 22.25], [7.23, 6.08, 22.29], [8.8, 9.05, 22.46], [8.14, 4.01, 22.78], [7.19, 2.42, 23.11], [6.66, 0.68, 23.27], [5.46, 5.34, 23.57], [4.82, 3.57, 23.78], [8.75, 2.13, 24.05], [7.87, 6.72, 24.3], [4.67, 9.58, 24.4], [6.3, 2.98, 24.57], [5.22, 9.67, 26.33], [9.41, 6.33, 24.75], [9.37, 5.05, 25.92], [5.31, 9.06, 43.73], [6.12, 9.66, 43.14], [6.99, 0.69, 42.49], [8.23, 0.09, 41.65], [9.33, 1.07, 40.87], [8.57, 8.19, 41.49], [9.36, 2.28, 40.66], [9.03, 7.2, 40.97], [9.5, 3.43, 40.41], [9.47, 6.2, 40.5], [9.47, 4.86, 39.49], [6.04, 9.73, 38.6], [3.22, 9.73, 38.6], [7.05, 9.73, 37.95], [2.21, 9.73, 37.95], [8.06, 9.73, 37.29], [1.2, 9.73, 37.29], [9.47, 9.73, 36.38], [9.47, 1.44, 35.48], [9.47, 8.32, 35.48], [9.47, 2.45, 34.82], [9.47, 7.3, 34.82], [9.47, 3.47, 34.17], [9.47, 6.29, 34.17], [9.47, 4.88, 33.26], [6.04, 9.73, 32.35], [3.22, 9.73, 32.35], [7.05, 9.73, 31.7], [2.21, 9.73, 31.7], [8.06, 9.73, 31.04], [1.2, 9.73, 31.04], [9.48, 0.14, 30.15], [9.47, 1.63, 29.36], [9.5, 8.57, 29.04], [9.23, 2.61, 28.74], [9.62, 7.45, 28.68], [8.99, 3.62, 28.12], [0.09, 6.3, 28.29], [8.88, 5.13, 27.5], [2.74, 0.74, 27.26], [1.61, 0.66, 26.8], [0.46, 0.65, 26.42], [0.47, 4.2, 43.73], [1.28, 4.81, 43.14], [2.15, 5.55, 42.49], [3.38, 4.95, 41.65], [4.48, 5.92, 40.87], [3.72, 3.34, 41.49], [4.52, 7.13, 40.66], [4.18, 2.35, 40.97], [4.66, 8.28, 40.41], [4.62, 1.35, 40.5], [4.63, 9.71, 39.49], [1.2, 4.88, 38.6], [8.06, 4.88, 38.6], [2.21, 4.88, 37.95], [7.05, 4.88, 37.95], [3.22, 4.88, 37.29], [6.04, 4.88, 37.29], [4.63, 4.88, 36.38], [4.63, 6.29, 35.48], [4.63, 3.47, 35.48], [4.63, 7.3, 34.82], [4.63, 2.45, 34.82], [4.63, 8.32, 34.17], [4.63, 1.44, 34.17], [4.63, 9.73, 33.26], [1.2, 4.88, 32.35], [8.06, 4.88, 32.35], [2.21, 4.88, 31.7], [7.05, 4.88, 31.7], [3.22, 4.88, 31.04], [6.04, 4.88, 31.04], [4.63, 5.22, 30.16], [4.65, 6.84, 29.75], [4.63, 4.27, 28.76], [4.58, 7.96, 29.28], [4.8, 3.09, 28.48], [4.53, 9.09, 28.89], [5.02, 1.96, 28.16], [4.36, 0.48, 27.57], [7.24, 5.64, 27.44], [6.34, 6.11, 26.82], [5.4, 6.7, 26.27]], "largest_force_eV_per_A": 0.202}, "notes_on_the_results": {"warnings": ["The slab of CdAs₂O₆ carries a field. The values are less sure for that.", "The slab of SiC₂N₄ carries a field. The values are less sure for that.", "SiC₂N₄'s bare levels, and so the dipole, are those of its partly filled plane, and may be far from a real surface's. So may the line-up, where the crystals hardly bond.", "The joined cell has rearranged, moving an atom of O in CdAs₂O₆ by 2.6 Å and an atom of N in SiC₂N₄ by 2.4 Å, and another search could end elsewhere.", "The crystals have begun to react or mix, and the values include that. These atoms have lost at least half of their shortest bonds to their own crystal, and are bonded to the other: 2 O of CdAs₂O₆ (from As to Si).", "Alone, the slab of SiC₂N₄ has rearranged, moving an atom of N by 3.6 Å. Its bare levels are that slab's, and the work is measured against it.", "The joined cell is the search's own, and wasn't started again from the lower bare film, so it may not be the lowest. A lower one would have a higher work, and could have another line-up and dipole.", "The comparison with measurements had each search's own bare slabs and joined cell, so it doesn't test a work that is found this way."], "why_null": "Values of valence_offset_eV, conduction_offset_eV, interface_dipole_eV and alignment that aren't known to be sound are left out."}, "run_times": ["structure search with the learned potential PET-MAD and D3 (246 atoms): 1,082 s on 16 vCPUs (AMD EPYC).", "r²SCAN+rVV10 potentials and edges of a bulk crystal in our DFT code, 2 runs (9 to 14 atoms): 5 to 6 s each on 16 vCPUs (AMD EPYC).", "HSE06 band edges of a bulk crystal in our DFT code, 2 runs (9 to 14 atoms): 7 to 12 s each on 16 vCPUs (AMD EPYC).", "r²SCAN+rVV10 relaxation of a slab in our DFT code, 3 runs (84 to 246 atoms): 184 to 2,025 s each on 16 vCPUs (AMD EPYC).", "r²SCAN+rVV10 single point of a slab in our DFT code, 3 runs (84 to 246 atoms): 32 to 288 s each on 16 vCPUs (AMD EPYC).", "r²SCAN+rVV10 relaxation of the film that starts from the table's slab in our DFT code (84 atoms): 144 s on 16 vCPUs (Intel Xeon).", "r²SCAN+rVV10 single point of the film that starts from the table's slab in our DFT code (84 atoms): 25 s on 16 vCPUs (Intel Xeon).", "HSE06 band edges of CdAs₂O₆, at listed points and over the zone, in our DFT code (9 atoms): 9 s on 16 vCPUs (AMD EPYC).", "HSE06 band edges of SiC₂N₄, at listed points and over the zone, in our DFT code (14 atoms): 13 s on 16 vCPUs (AMD EPYC)."]}